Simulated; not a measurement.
{"property": "local vibrational modes of a defect", "host": "crystalline InGaZnO₄, with Ga and Zn ordered in rows", "formula": "InGaZnO4", "defect": "Si on a site of Ga paired with a vacancy of Ga", "symbol": "Si_Ga–v_Ga", "charge": "-2", "space_group_of_the_host": "P2/m", "series": ["Local modes of Si on a site of Ga paired with another defect, in crystalline InGaZnO₄, with Ga and Zn ordered in rows", "Local modes of Si_Ga–v_Ga in crystalline InGaZnO₄, with Ga and Zn ordered in rows, by charge", "Local modes of Si_Ga–v_Ga(-2) across hosts"], "method": "Every value is calculated by DFT, and not measured, in the plane-wave PAW program VASP 6.6.1, and is in the meta-GGA r²SCAN unless it's under another method's name. The cell has 84 sites, on the lattice of r²SCAN in our DFT code, with one mean-value k-point, a cutoff of 500 eV and the PAW files Ga_d_GW, In_d, O_GW_new, Si and Zn_GW. Its charge has a uniform background, and its forces no correction for that. Each run began with a rough one in PBEsol, from neutral atoms, whose mismatch in charge can set off a BRMIX warning there. The form and spin that it starts from were the lowest at this charge in HSE06, in a search of many sites, shapes and spins in our DFT code, on an earlier build, in which this charge is stable for some Fermi levels. That leaves out states whose carrier spreads into the host's bands. Such a search misses a lower form in about 4% of cases. r²SCAN relaxed that start, and moved the light atom (Si#1) by ±0.02 Å along three axes. The other force constants began as the perfect supercell's in r²SCAN, with guessed springs for new bonds. Those that a local mode needs were then calculated, by further moves along it, until at least 95% of it lay along calculated moves. That analysis is by our own code. To compare methods, the screened hybrid HSE06 and the GGAs PBEsol and RPBE were each set to relax the defect in that cell, and to move it there along the highest of those modes, up to three (only the highest of a degenerate set), allowing for a small change in their shape. All keep that one lattice. Each method's own would change its values. There is no dispersion term, spin–orbit coupling, temperature or zero-point expansion of the lattice.", "lab_check": "For modes of heavier atoms, r²SCAN passed a check against 45 measured lines in semiconductors, with none in an oxide. It found no mode for one. Its harmonic values of the rest were 2.0% off on average and 9% at worst, and its changes between defects in one host were 8% off, with the right sign in 269 of the 270 that were over 3%. HSE06 was about 2% off, and PBEsol and RPBE 3 to 4% too low. Over both H and heavier atoms, 45 isotope shifts were 4.6% off. Most of the measured lines were read in abstracts, reviews and tables, and no mode in a gap of the host's bands was among them.", "known_error": "In 95 defects in oxides, nitrides and other crystals with wide gaps, a cell of about twice this size changed local modes by 0.5% on average and 2.6% at most, but for one that relaxed otherwise. A 2×2×2 k-mesh changed those of about 120 defects by 0.2% on average and 3% at most. Harder PAW files at 950 eV changed 115 defects' modes by 0.5% on average and 7% at most. Moving every atom changed three defects' by at most 0.2%. A mode near a band's edge can count as local in one cell and not in another, and one can be missed if it's weakly localised, above all in a gap, or if it lies mostly on a displaced neighbour. Under 1,000 cm⁻¹ HSE06's values, which come from its forces, are now and then rough. ", "definitions": "A local mode here lies outside the perfect crystal's phonon bands (over 1% above their top, or in a gap and 2.5% clear of them), and has at least 30% of its kinetic energy on the light atoms and their neighbours. The defect's other atoms may have modes of their own, which are given apart, and only where they were calculated and lie over 2% above the bands. The point group is that of the atoms within about 3 Å of the defect, to 0.05 Å. Modes that it makes degenerate are given as one, at their mean, since the cell's shape and its k-points can split them, and can lower the point group too. Wavenumbers are harmonic unless they're called anharmonic, and are for each element's commonest isotope. Whether a mode shows in infrared absorption or Raman scattering isn't calculated. A light atom's force constants and own wavenumbers are with every other atom held, along its three principal axes, and aren't lines of a spectrum. Its quartiles are those of the wavenumbers among which its kinetic energy along that axis is shared once all atoms move. Inside the host's bands these are rough, since they rest mostly on the perfect crystal's force constants, and are no sharp lines. A small v is a vacancy.", "notes": ["PBEsol has no value for a mode that may mix strongly with others in that method, or that it found unstable."], "structure_in_r²SCAN": {"shape": "One Si lies on a 5-fold site of Ga, with 4 O at 1.61 to 1.68 Å. A 5-fold site of Ga is empty, 3.40 Å from the Si.", "point_group": "C1", "atoms_Å": {"Si#1": "0.000 0.000 0.000", "O#2": "-0.185 -1.510 -0.518", "O#3": "1.396 0.794 -0.357", "O#4": "-1.362 0.905 -0.354", "O#5": "0.022 -0.042 1.678"}, "largest_force_left_eV/Å": 0.006}, "electrons_in_r²SCAN": {"net_spin_μB": 0, "least_gap_within_one_spin_at_the_k_point_eV": 2.69, "energies_of_other_net_spins_above_it_unrelaxed_eV": {"2 μB": 2.81}}, "top_of_the_host's_phonon_bands_in_r²SCAN": "697 cm⁻¹, from the force constants of a perfect cell of 168 sites. Those lack the long-range field of the longest longitudinal optical waves, which may lie higher, or in a gap. Without that field a gap among the optical bands can also close, and a mode in it then isn't listed.", "local_modes": [{"r²SCAN_wavenumber_cm⁻¹": 976, "degeneracy": 1, "lies": "40% above the host's phonon bands", "motion": "It mainly stretches O#2–Si#1.", "shares_of_its_kinetic_energy": {"O#2": 0.52, "Si#1": 0.41, "O#3": 0.04}, "moves_for_a_longest_of_1": {"Si#1": "0.19 0.62 0.16", "O#2": "-0.19 -0.94 -0.28", "O#3": "-0.23 -0.16 0.05", "O#4": "0.01 -0.05 0.00"}, "changes_of_bonds_with_those_moves": {"Si#1–O#2": 1.66, "Si#1–O#3": -0.71, "Si#1–O#4": -0.19, "Si#1–O#5": -0.18}, "isotopes_in_r²SCAN": [{"change": "³⁰Si in place of ²⁸Si at Si#1", "wavenumber_cm⁻¹": 963, "shift_cm⁻¹": -13.4}, {"change": "¹⁸O in place of ¹⁶O at O#2", "wavenumber_cm⁻¹": 949, "shift_cm⁻¹": -27.1}], "by_method_cm⁻¹": {"r²SCAN": 976, "HSE06": 986, "PBEsol": 943, "RPBE": 953}, "methods'_range_as_%_of_their_mean": 4.4}, {"r²SCAN_wavenumber_cm⁻¹": 857, "degeneracy": 1, "lies": "23% above the host's phonon bands", "shares_of_its_kinetic_energy": {"O#3": 0.45, "Si#1": 0.35, "O#4": 0.09, "O#2": 0.07}, "moves_for_a_longest_of_1": {"Si#1": "-0.66 0.06 0.13", "O#2": "-0.05 -0.36 -0.12", "O#3": "0.86 0.47 -0.21", "O#4": "0.35 -0.27 0.07", "O#5": "0.02 -0.01 0.07"}, "changes_of_bonds_with_those_moves": {"Si#1–O#2": 0.41, "Si#1–O#3": 1.56, "Si#1–O#4": -0.99}, "isotopes_in_r²SCAN": [{"change": "³⁰Si in place of ²⁸Si at Si#1", "wavenumber_cm⁻¹": 847, "shift_cm⁻¹": -9.8}, {"change": "¹⁸O in place of ¹⁶O at O#3", "wavenumber_cm⁻¹": 840, "shift_cm⁻¹": -17.5}], "by_method_cm⁻¹": {"r²SCAN": 857, "HSE06": 865, "PBEsol": 823, "RPBE": 844}, "methods'_range_as_%_of_their_mean": 5.0}, {"r²SCAN_wavenumber_cm⁻¹": 815, "degeneracy": 1, "lies": "17% above the host's phonon bands", "motion": "It's mostly a motion of other atoms, with under a tenth of its kinetic energy on Si#1.", "shares_of_its_kinetic_energy": {"O#4": 0.41, "O#5": 0.32, "O#3": 0.1, "O#2": 0.08, "Si#1": 0.07}, "moves_for_a_longest_of_1": {"Si#1": "0.18 -0.21 -0.14", "O#2": "-0.10 -0.40 -0.13", "O#3": "0.40 0.27 -0.12", "O#4": "-0.71 0.69 -0.17", "O#5": "-0.01 -0.03 0.88"}, "changes_of_bonds_with_those_moves": {"Si#1–O#2": 0.21, "Si#1–O#3": 0.42, "Si#1–O#4": 1.21, "Si#1–O#5": 1.01}, "isotopes_in_r²SCAN": [{"change": "³⁰Si in place of ²⁸Si at Si#1", "wavenumber_cm⁻¹": 813, "shift_cm⁻¹": -2.2}], "by_method_cm⁻¹": {"r²SCAN": 815, "HSE06": 821, "RPBE": 789}, "methods'_range_as_%_of_their_mean": 4.0}, {"r²SCAN_wavenumber_cm⁻¹": 797, "degeneracy": 1, "lies": "14% above the host's phonon bands", "motion": "It mainly stretches O#5–Si#1.", "shares_of_its_kinetic_energy": {"O#5": 0.39, "Si#1": 0.31, "O#4": 0.18, "O#3": 0.04}, "moves_for_a_longest_of_1": {"Si#1": "-0.11 0.24 -0.63", "O#2": "0.03 0.15 0.05", "O#3": "-0.28 -0.19 0.06", "O#4": "0.47 -0.47 0.11", "O#5": "0.00 -0.08 1.00"}, "changes_of_bonds_with_those_moves": {"Si#1–O#2": -0.14, "Si#1–O#3": -0.5, "Si#1–O#4": -1.02, "Si#1–O#5": 1.63}, "isotopes_in_r²SCAN": [{"change": "³⁰Si in place of ²⁸Si at Si#1", "wavenumber_cm⁻¹": 788, "shift_cm⁻¹": -8.2}, {"change": "¹⁸O in place of ¹⁶O at O#5", "wavenumber_cm⁻¹": 771, "shift_cm⁻¹": -25.5}]}], "light_atoms_in_r²SCAN": [{"atom": "Si#1", "neighbours_Å": {"O#2": 1.607, "O#3": 1.645, "O#4": 1.674, "O#5": 1.679}, "principal_axes": [{"axis": "-0.38 -0.91 -0.18", "force_constant_eV/Å²": 51.2, "own_wavenumber_cm⁻¹": 706, "quartiles_cm⁻¹": [320, 550, 980]}, {"axis": "-0.92 0.36 0.16", "force_constant_eV/Å²": 38.8, "own_wavenumber_cm⁻¹": 614, "quartiles_cm⁻¹": [290, 530, 860]}, {"axis": "0.08 -0.23 0.97", "force_constant_eV/Å²": 30.1, "own_wavenumber_cm⁻¹": 541, "quartiles_cm⁻¹": [250, 470, 800]}]}], "bonds_by_method_Å": {"mean from Si#1 to O#2 and O#3": {"r²SCAN": 1.626, "HSE06": 1.624, "PBEsol": 1.642, "RPBE": 1.637}}, "host_crystal": {"primitive_cell_Å": ["6.6346 0.0248 0.0275", "-1.6479 2.8543 0.0000", "1.6985 0.9806 8.6074"], "supercell_matrices": {"84 sites": [[1, 2, -1], [0, -2, -1], [-1, 2, 0]]}}, "run_times": ["r²SCAN relaxation, force constants and local modes, in VASP, in the small cell (83 atoms): 4,554 s on 16 vCPUs (AMD EPYC).", "HSE06 relaxation and displacements, in VASP, in the small cell (83 atoms): 8,504 s on 32 vCPUs (AMD EPYC).", "PBEsol relaxation and displacements, in VASP, in the small cell (83 atoms): 1,382 s on 16 vCPUs (AMD EPYC).", "RPBE relaxation and displacements, in VASP, in the small cell (83 atoms): 1,009 s on 16 vCPUs (AMD EPYC).", "r²SCAN single point at another spin, in VASP, in the small cell (83 atoms): 649 s on 16 vCPUs (AMD EPYC)."]}